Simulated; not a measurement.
{"formula": "BaAl2GeS6", "space_group": "P1", "property": "orbital make-up of the electronic states", "method": {"name": "r²SCAN, with Löwdin's projections of the states", "program": "our DFT code", "known_error": "In our tests on 61 crystals, our DFT code and VASP agreed within 0.05 eV on a centre and 1 point on a share nine times in ten, but another choice of orbitals often changes a share by 10 to 60% of itself, and typically moves a centre by 0.1 eV, or by 0.3 for an early metal's d and 0.7 for a metal's p."}, "notes": ["Our DFT code projects the states on free atoms' orbitals, made orthogonal by Löwdin's method, and our own script averages over energy, so counts and shares are approximate.", "A shell's centre is the mean energy of the middle 80% of its filled states, over all its element's atoms, and its marks are the means around their 10% and 90% points. Its count includes its share of the bonds, so a formally empty shell has one too.", "Energies are from the valence-band top, and states are counted down to −17 eV. A shell may have gaps between its marks, so its centre is a mean and needn't be a level. Weight in a distant band can pull a mark far out, and the centre too.", "The shares of the highest filled and the lowest empty state are means over any states that are degenerate with them. Those within 0.3 eV can differ, since a flatter band nearby can outweigh that state.", "The rest of the states lies in shells that aren't named, such as most elements' outer s, or in no orbital, as between the atoms. Most metals' empty p shells aren't projected on, so their neighbours' counts and shares take in part of that weight.", "The empty d shell of Ba is projected on for the shares, and not for the counts.", "The d shell of Ba is wide enough to take in part of the neighbours' states, so its weight in the filled states can be too high.", "These states are calculated without spin–orbit coupling, which would split Ba 5p.", "The remaining notes are on the crystal's structure and ground state.", "The gap in r²SCAN is typically 20 to 30% too narrow, by our tests."], "structure": {"cell": {"a": 6.237, "b": 6.273, "c": 6.379, "alpha": 99.54, "beta": 102.23, "gamma": 99.3}, "sites": [["Ba", "1a", 0, 0, 0], ["Al", "1a", 0.2039, 0.4771, 0.5888], ["Al", "1a", 0.4669, 0.6142, 0.1742], ["Ge", "1a", 0.6193, 0.1909, 0.4481], ["S", "1a", 0.1377, 0.5661, 0.2599], ["S", "1a", 0.2957, 0.1409, 0.5404], ["S", "1a", 0.4289, 0.7396, 0.8628], ["S", "1a", 0.5686, 0.2819, 0.1229], ["S", "1a", 0.7464, 0.8777, 0.4145], ["S", "1a", 0.8879, 0.4154, 0.7156]], "relaxed_in": "r²SCAN", "starting_structure": "a guess, made by putting other elements into another crystal's structure, and relaxing or resizing it with learned potentials"}, "values": {"filled_shells": {"Ba 5p": {"electrons_per_atom": 6.0, "centre_eV": -12.3, "lower_mark_eV": -12.7, "upper_mark_eV": -11.8}, "Al 3p": {"electrons_per_atom": 1.6, "centre_eV": null, "lower_mark_eV": null, "upper_mark_eV": -1.4}, "Ge 4s": {"electrons_per_atom": 1.2, "centre_eV": -9.68, "lower_mark_eV": -13.9, "upper_mark_eV": -6.4}, "Ge 4p": {"electrons_per_atom": 2.2, "centre_eV": null, "lower_mark_eV": null, "upper_mark_eV": -2.2}, "S 3p": {"electrons_per_atom": 4.8, "centre_eV": -1.93, "lower_mark_eV": -4.7, "upper_mark_eV": -0.4}}, "shares_within_0.3_eV_of_the_valence_band_top_percent": {"S 3p": 93, "Ba 5d": 3, "Al 3p": 1, "the rest": 3}, "shares_within_0.3_eV_of_the_conduction_band_bottom_percent": {"S 3p": 40, "Ge 4s": 29, "Ba 5d": 9, "Al 3p": 8, "Ge 4p": 1, "the rest": 14}, "shares_of_the_highest_filled_state_percent": {"S 3p": 94, "Ba 5d": 3, "the rest": 2}, "shares_of_the_lowest_empty_state_percent": {"S 3p": 39, "Ge 4s": 29, "Al 3p": 9, "Ba 5d": 8, "the rest": 15}}, "ground_state": {"method": "r²SCAN", "program": "our DFT code", "energy_above_hull_meV_per_atom": 6, "magnetic_order": "none"}, "notes_on_the_results": {"notes": ["Part of Al 3p lies far down, among the s bands, which pull its lower mark down to −12.6 eV, and can pull its centre too, which comes out at −6.08 eV, so neither is given as a value.", "Part of Ge 4p lies far down, among the s bands, which pull its lower mark down to −12.4 eV, and can pull its centre too, which comes out at −5.98 eV, so neither is given as a value.", "The highest energy at which Ba 5p holds most of the states is −12.27 eV, with no empty range between that and the next filled states."]}, "run_times": {"this_property": ["Our DFT code, r²SCAN single point with density of states, 2 runs (10 atoms, 80 k-points, 810-point k-mesh for the density of states): 53 to 71 s each on 16 vCPUs (AMD EPYC).", "Of these, the runs added for the analysis of the shells (methods run: r²SCAN) used 19 vCPU-minutes.", "Of these, the runs added for the analysis of the band edges (methods run: r²SCAN) used 14 vCPU-minutes.", "A calculation may also rest on runs that weren't added for it."]}}